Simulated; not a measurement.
{"subject": "Segregation of Bi to the Σ5 (310)[001] symmetric tilt boundary of Mo (bcc)", "series": ["Guests at the Σ5 (310)[001] symmetric tilt boundary of Mo (bcc), in which the guest changes", "Bi at the grain boundaries of Mo (bcc), in which the boundary changes", "Bi at the Σ5 (310)[001] symmetric tilt boundary of bcc metals, in which the host changes"], "method": "Plane-wave PAW r²SCAN, at a cutoff of 450 eV, with no spin–orbit coupling, zero-point energy or entropy. The periodic cell has 130 sites and one guest for every 0.78 nm² of the boundary, 9.3 Å from its images. Its size is fixed, and its second boundary, whose atoms are held, is 13.2 Å away. The learned potential PET-MAD proposed forms at the boundary from 19 starts. r²SCAN relaxed 4 of those forms, mostly the likeliest to be lowest. The perfect crystal, in a cell of 128 sites, was searched likewise. The starts had the guest both on sites and in holes, and an atom that it replaces goes to the perfect crystal. A guest beside a vacancy wasn't tried, and a large one may lie lower there. Relaxations ran to 0.015 eV/Å, looser than the program's default, on 5 k-points with a Gaussian smearing of 0.25 eV. Each energy is a single point on 26 k-points, at a smearing of 0.15 eV, with a search for lower electronic states, extrapolated to no smearing. In those the program solves a few k-points and interpolates to the rest, which isn't its default, and the search's trials take a coarser mesh. The other cells' meshes are about as dense. The other methods are such single points on r²SCAN's lowest structures, scaled to their own volume of Mo: PBEsol (300 eV, lengths × 0.9932) and RPBE (300 eV, lengths × 1.008). Neighbours are an element's atoms up to 1.25 times as far as its nearest. A segregation energy is a form's energy less that of the guest's lowest form in the perfect crystal, so a negative one means that the boundary binds it. Whether the guest would dissolve or precipitate isn't tested.", "known_errors": "In our tests on 14 cases in metals, twice the area moved the lowest segregation energy by 0.04 eV on average (6% of the mean size, and at most 0.20 eV), and the change in the work of separation by 0.05 eV on average (5% of the mean size, and at most 0.39 eV). Harder searches on other potentials found a form over 0.05 eV lower, in the bulk or at the boundary, in none of 40 random cases, and on the faces in 1 of 40.", "lab_check": "This sort missed its lab check, of segregation energies in metals. Differences between guests' enthalpies in one metal were off by 0.43 eV, or 139% of their measured size. The median of three of our higher-energy boundaries stood for a polycrystal. Ours is the lowest site's energy at 0 K, while a measurement is made hot, and averages over many sites.", "clean_boundary": {"method": "r²SCAN", "crystal": "bcc", "sigma": 5, "disorientation_deg": 36.87, "energy_J_m2": 1.835, "excess_volume_A": 0.24, "work_of_separation_J_m2": 4.91, "roomiest_hole_radius_A": 2.19, "roomiest_hole_radius_in_the_bulk_A": 1.76, "repeat_in_coincidence_cells": 1, "found_by": "A search of 1,734 trials on interatomic potentials, ranked by the learned PET-MAD, varied the grains' slide, the boundary's number of atoms and its repeat, at the crystal's composition. r²SCAN relaxed the lowest candidates, and this is the lowest of those that ended soundly, or the simplest that ties with it."}, "in_the_perfect_crystal": [{"form": "in place of Mo", "r²SCAN": {"site_without_the_guest": {"neighbours": "14 Mo at a mean 2.91 Å", "Voronoi_volume_A3": 15.6}, "guest_to_neighbours_A": {"Mo": [2.82, 2.82, 2.82, 2.82, 2.82, 2.82, 2.82, 2.82, 3.16, 3.16, 3.16, 3.16, 3.16, 3.16]}, "guest_Voronoi_volume_A3": 16.9, "largest_move_of_the_host_A": 0.09, "guest_Bader_charge_e": -0.39}}], "at_the_boundary": [{"form": "in place of Mo, on the plane (the roomiest site)", "such_places_per_nm2": 6.37, "r²SCAN": {"site_without_the_guest": {"neighbours": "12 Mo at a mean 2.95 Å", "Voronoi_volume_A3": 17.3}, "guest_to_neighbours_A": {"Mo": [2.72, 2.72, 2.83, 2.83, 3.03, 3.03, 3.1, 3.1, 3.2, 3.2, 3.24, 3.24]}, "guest_Voronoi_volume_A3": 19.0, "largest_move_of_the_host_A": 0.16, "guest_Bader_charge_e": -0.34, "segregation_energy_eV": -1.28}}, {"form": "in place of Mo, 1.2 Å from the plane", "such_places_per_nm2": 12.74, "r²SCAN": {"site_without_the_guest": {"neighbours": "11 Mo at a mean 2.87 Å", "Voronoi_volume_A3": 16.4}, "guest_to_neighbours_A": {"Mo": [2.64, 2.77, 2.78, 2.83, 2.86, 2.87, 3.17, 3.17, 3.17, 3.18, 3.19, 3.21]}, "guest_Voronoi_volume_A3": 18.3, "largest_move_of_the_host_A": 0.21, "guest_Bader_charge_e": -0.37, "segregation_energy_eV": -0.92}}, {"form": "in place of Mo, 2.1 Å from the plane", "such_places_per_nm2": 12.74, "r²SCAN": {"site_without_the_guest": {"neighbours": "13 Mo at a mean 2.90 Å", "Voronoi_volume_A3": 16.0}, "guest_to_neighbours_A": {"Mo": [2.75, 2.75, 2.83, 2.86, 2.87, 2.88, 2.92, 3.02, 3.12, 3.13, 3.18, 3.22, 3.26]}, "guest_Voronoi_volume_A3": 17.9, "largest_move_of_the_host_A": 0.19, "guest_Bader_charge_e": -0.43, "segregation_energy_eV": -0.62}}, {"form": "in place of Mo, 3.1 Å from the plane (the tightest site)", "such_places_per_nm2": 12.74, "r²SCAN": {"site_without_the_guest": {"neighbours": "13 Mo at a mean 2.88 Å", "Voronoi_volume_A3": 15.6}, "guest_to_neighbours_A": {"Mo": [2.77, 2.79, 2.83, 2.83, 2.83, 2.84, 2.84, 2.84, 3.13, 3.16, 3.17, 3.18, 3.19, 3.35]}, "guest_Voronoi_volume_A3": 17.0, "largest_move_of_the_host_A": 0.16, "guest_Bader_charge_e": -0.39, "segregation_energy_eV": -0.03}}], "lowest_form": {"segregation_energy_eV": {"r²SCAN": -1.28, "PBEsol": -1.27, "RPBE": -1.28}, "agreement": "The methods agree on the sign. In r²SCAN, PBEsol and RPBE the boundary binds the guest. They span 0.01 eV, or 1% of the largest."}, "cohesion": {"method": "The cell is parted at the weakest cut that was found for the clean boundary (others may be as weak) by 13 Å of vacuum, with a dipole correction, and relaxed. The change in the work of separation is the guest's energy on the faces less that in its lowest form at the boundary (Rice and Wang's measure), so a positive one strengthens it and a negative one embrittles it. This is ideal brittle parting, with no plasticity, and it matters only as far as the guest gathers there. r²SCAN relaxed 3 of the potential's forms on the faces.", "lab_check": "This sort passed its lab check, of the sign of a guest's effect on cohesion in metals. Most of those measurements are loose, and the size of the change is unchecked.", "with_the_guest_in_its_lowest_form_on_or_just_under_either_face": {"form": "added, 1.4 Å beyond the outermost plane of a face", "r²SCAN": {"guest_to_neighbours_A": {"Mo": [2.92, 2.92, 2.99, 2.99, 3.2, 3.35]}, "largest_move_of_the_host_A": 0.07, "guest_Bader_charge_e": -0.48, "change_in_work_function_eV": 0.13, "segregation_energy_eV": -4.73}, "change_in_work_of_separation_eV_per_guest": {"r²SCAN": -3.45, "PBEsol": -3.3, "RPBE": -3.26}, "at_this_coverage": {"r²SCAN": {"J_m2": -0.7, "percent_of_the_clean_work": -14.3}}, "agreement": "The methods agree on the sign. In r²SCAN, PBEsol and RPBE it lowers the work of separation of the boundary. They span 0.19 eV, or 6% of the largest.", "on_another_form": "In PBEsol the change is that of another of r²SCAN's forms there, which lies lower in that method."}, "with_the_guest_left_where_that_cut_finds_it": {"form": "in place of Mo, 0.7 Å beyond the outermost plane of a face", "r²SCAN": {"site_without_the_guest": {"neighbours": "7 Mo at a mean 2.79 Å"}, "guest_off_that_site_A": 0.71, "guest_to_neighbours_A": {"Mo": [3.03, 3.03, 3.06, 3.06, 3.18, 3.21, 3.21, 3.58]}, "largest_move_of_the_host_A": 0.09, "guest_Bader_charge_e": -0.39, "change_in_work_function_eV": 0.02, "segregation_energy_eV": -4.73}, "change_in_work_of_separation_eV_per_guest": {"r²SCAN": -3.45, "PBEsol": -3.3, "RPBE": -3.27}, "at_this_coverage": {"r²SCAN": {"J_m2": -0.7, "percent_of_the_clean_work": -14.3}}, "agreement": "The methods agree on the sign. In r²SCAN, PBEsol and RPBE it lowers the work of this parting, which isn't the easiest. They span 0.18 eV, or 5% of the largest."}}, "structure": {"about": "The lowest form at the boundary, relaxed in r²SCAN, in Å, from the guest outwards. The boundary is normal to z.", "cell": [[7.877, 4.982, 0.0], [-7.877, 4.982, 0.0], [0.0, 0.0, 26.391]], "atoms": "Bi 0.00 0.00 0.00; Mo -1.29 0.79 2.27; Mo 1.29 0.79 -2.27; Mo 1.20 -2.24 -1.25; Mo -1.20 -2.24 1.25; Mo -1.92 0.78 -2.20; Mo 1.92 0.78 2.20; Mo -0.42 2.81 -1.22; Mo 0.42 2.81 1.22; Mo -3.20 -0.18 -0.03; Mo 3.20 -0.19 0.03; Mo -2.01 -2.23 -1.21; Mo 2.01 -2.23 1.22; Mo -0.36 -1.22 -3.16; Mo 0.36 -1.21 3.16; Mo 2.73 2.76 -1.22; Mo -2.73 2.76 1.22; Mo 2.82 -1.21 -3.13; Mo -2.83 -1.20 3.13; Mo -0.33 1.78 -4.16; Mo 0.32 1.78 4.16; Mo 0.31 -4.20 2.12; Mo -0.31 -4.20 -2.12; Mo 3.50 -1.21 3.14; Mo -3.50 -1.22 -3.14; Mo 4.42 0.78 -2.11; Mo -4.42 0.78 2.12; Mo 4.33 -2.20 -1.19; Mo -4.33 -2.20 1.20; Mo 1.24 3.80 -3.13; Mo -1.24 3.80 3.13; Mo 1.25 -0.22 -5.15; Mo -1.25 -0.21 5.15; Mo 2.84 1.78 -4.16; Mo -2.84 1.78 4.16; Mo 1.26 -3.21 -4.14; Mo -1.26 -3.21 4.15; Mo -1.91 -0.21 -5.14; Mo 1.91 -0.21 5.14; Mo -5.05 0.77 -2.12; Mo 5.05 0.77 2.12; Mo -1.91 -3.21 -4.14; Mo 1.90 -3.21 4.14; Mo -3.48 1.77 -4.13; Mo 3.48 1.78 4.13; Mo -6.28 -0.17 0.00; Mo 6.29 -0.17 0.00; Mo -0.33 -2.20 -6.11; Mo 0.33 -2.20 6.11; Mo 4.40 -0.21 -5.12; Mo -4.40 -0.21 5.12; Mo 1.24 2.78 -6.11; Mo -1.25 2.79 6.12; Mo 5.97 -1.19 -3.13; Mo -5.98 -1.19 3.13; Mo -1.91 2.78 -6.11; Mo 1.90 2.78 6.11; Mo -0.33 4.77 -5.12; Mo 0.32 4.78 5.12; Mo 2.82 -2.20 -6.11; Mo -2.82 -2.20 6.12; Mo -0.33 0.78 -7.13; Mo 0.33 0.78 7.13; Mo -5.06 -0.21 -5.12; Mo 5.06 -0.21 5.12; Mo 3.48 -2.20 6.13; Mo -3.48 -2.20 -6.12; Mo 2.82 0.78 -7.12; Mo -2.82 0.78 7.13; Mo 3.48 0.79 7.12; Mo -3.48 0.79 -7.12; Mo 1.25 -1.21 -8.11; Mo -1.25 -1.21 8.12; Mo -1.90 -1.21 -8.11; Mo 1.90 -1.21 8.11; Mo -0.33 3.77 -8.11; Mo 0.33 3.77 8.11; Mo 4.40 -1.21 -8.11; Mo -4.40 -1.21 8.11; Mo 5.97 0.78 -7.12; Mo -5.97 0.78 7.12; Mo 1.25 1.79 -9.09; Mo -1.25 1.79 9.09; Mo -1.91 1.79 -9.09; Mo 1.90 1.79 9.09; Mo -5.05 -1.21 -8.11; Mo 5.05 -1.21 8.11; Mo -0.33 -3.19 -9.09; Mo 0.33 -3.19 9.09; Mo 6.63 0.78 7.12; Mo -6.63 0.78 -7.12; Mo 2.82 -3.20 -9.09; Mo -2.82 -3.19 9.09; Mo -0.34 -0.22 -10.10; Mo 0.33 -0.22 10.10; Mo 4.40 1.79 -9.09; Mo -4.40 1.79 9.10; Mo 2.81 -0.22 -10.10; Mo -2.82 -0.22 10.10; Mo -3.49 -0.22 -10.09; Mo 3.48 -0.22 10.10; Mo 1.26 -2.19 -11.09; Mo -1.26 -2.19 11.09; Mo -0.32 2.79 -11.09; Mo 0.32 2.79 11.10; Mo -1.89 -2.19 -11.09; Mo 1.89 -2.19 11.09; Mo 5.96 -0.22 -10.09; Mo -5.97 -0.22 10.10; Mo 2.83 2.79 -11.09; Mo -2.84 2.79 11.09; Mo 3.47 2.79 11.09; Mo 1.15 0.79 -12.00; Mo 6.64 -0.22 10.10; Mo -6.64 -0.22 -10.09; Mo -1.16 0.79 12.00; Mo 4.41 -2.19 -11.09; Mo -2.00 0.79 -12.00; Mo 1.99 0.79 12.00; Mo -0.42 -4.19 -12.00; Mo 0.42 -4.19 12.00; Mo 4.30 0.79 -12.00; Mo -4.31 0.79 12.00; Mo -5.15 0.79 -12.00; Mo 5.15 0.79 12.00; Mo 0.00 -1.25 -13.19; Mo 3.15 -1.25 -13.19; Mo -3.15 -1.25 -13.19; Mo 1.57 3.74 -13.19; Mo -1.58 3.74 -13.19"}, "run_times": ["relaxations with the learned potential PET-MAD, which propose the guest's sites, 3 runs (128 to 130 atoms): 121 to 164 s each on 16 vCPUs (AMD EPYC, Intel Xeon).", "r²SCAN relaxation, 11 runs (128 to 130 atoms): 174 to 1,687 s each on 8 vCPUs (AMD EPYC, Intel Xeon).", "r²SCAN single point, with a search for lower electronic states, in the DFT code, 9 runs (128 to 131 atoms): 340 to 2,641 s each on 16 vCPUs (AMD EPYC, Intel Xeon).", "PBEsol stresses of the perfect crystal, for its lattice, in the DFT code (1 atoms): 5 s on 16 vCPUs (AMD EPYC).", "PBEsol single point, with a search for lower electronic states, in the DFT code, 4 runs (128 to 130 atoms): 144 to 499 s each on 16 vCPUs (AMD EPYC, Intel Xeon).", "RPBE stresses of the perfect crystal, for its lattice, in the DFT code (1 atoms): 4 s on 16 vCPUs (AMD EPYC).", "RPBE single point, with a search for lower electronic states, in the DFT code, 4 runs (128 to 130 atoms): 100 to 277 s each on 16 vCPUs (AMD EPYC).", "r²SCAN relaxation, 5 runs (130 to 131 atoms): 265 to 939 s each on 16 vCPUs (AMD EPYC, Intel Xeon).", "r²SCAN single point, with a search for lower electronic states, in the DFT code (130 atoms): 69 s on one H200.", "PBEsol single point, with a search for lower electronic states, in the DFT code, 2 runs (130 to 131 atoms): 27 to 28 s each on one H100.", "PBEsol single point, with a search for lower electronic states, in the DFT code (130 atoms): 28 s on one H200.", "RPBE single point, with a search for lower electronic states, in the DFT code, 2 runs (130 to 131 atoms): 27 to 32 s each on one H100.", "RPBE single point, with a search for lower electronic states, in the DFT code (130 atoms): 28 s on one H200."]}